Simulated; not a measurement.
{"formula": "CaSc3Pd8", "space_group": "R3m", "property": "Bader charges", "method": {"name": "r²SCAN, with Bader's analysis of the density", "program": "our DFT code", "known_error": "In our tests on over 100 crystals, our DFT code's and VASP's mean charges of an element differed by 0.01 e in the median, and by about 0.3 e at most, in perchlorates, where our DFT code's match a calculation with all the electrons."}, "notes": ["A Bader charge is not an oxidation state: in a salt it's usually smaller, and in an alloy it also counts how the atoms share the space.", "Our own script averages the atoms' charges, and gives any maximum of the density on a bond between two like atoms of a non-metal or metalloid to those atoms.", "Electrons between the atoms, as in an electride, count as an atom's unless the density has a maximum there."], "structure": {"cell": {"a": 5.302, "c": 25.983}, "sites": [["Ca", "3a", 0, 0, 0], ["Sc", "3a", 0, 0, 0.1266], ["Sc", "3a", 0, 0, 0.498], ["Sc", "3a", 0, 0, 0.6205], ["Pd", "3a", 0, 0, 0.3121], ["Pd", "3a", 0, 0, 0.8122], ["Pd", "9b", 0.1658, 0.8342, 0.3973], ["Pd", "9b", 0.1677, 0.8323, 0.8939]], "relaxed_in": "r²SCAN", "starting_structure": "a guess, made by putting other elements into a known structure and scaling its cell"}, "values": {"mean_charges_e": {"Ca": 1.35, "Sc": 1.6, "Pd": -0.77}, "mean_basin_volumes_Å3": {"Ca": 13.0, "Sc": 12.3, "Pd": 20.1}}, "ground_state": {"method": "r²SCAN", "program": "our DFT code", "energy_above_hull_meV_per_atom": 192, "magnetic_order": "none"}, "run_times": {"this_property": ["Our DFT code, r²SCAN single point with Bader charges (12 atoms, 500 k-points): 65 s on 4 vCPUs (Intel Xeon)."]}}